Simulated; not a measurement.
{"formula": "Ta3CoGa2C", "space_group": "Fd-3m", "property": "Bader charges", "method": {"name": "r²SCAN, with Bader's analysis of the density", "program": "our DFT code", "known_error": "In our tests on over 100 crystals, our DFT code's and VASP's mean charges of an element differed by 0.01 e in the median, and by about 0.3 e at most, in perchlorates, where our DFT code's match a calculation with all the electrons."}, "notes": ["A Bader charge is not an oxidation state: in a salt it's usually smaller, and in an alloy it also counts how the atoms share the space.", "Our own script averages the atoms' charges, and gives any maximum of the density on a bond between two like atoms of a non-metal or metalloid to those atoms.", "Electrons between the atoms, as in an electride, count as an atom's unless the density has a maximum there.", "The values leave out spin–orbit coupling."], "caution": "The crystal's structure or ground state is in some doubt; see the notes after the results.", "structure": {"origin_choice": 2, "cell": {"a": 11.503}, "sites": [["Ta", "48f", 0.4349, 0.125, 0.125], ["Co", "16c", 0, 0, 0], ["Ga", "32e", 0.2079, 0.2079, 0.2079], ["C", "16d", 0.5, 0.5, 0.5]], "relaxed_in": "r²SCAN", "starting_structure": "a guess, made by putting other elements into another crystal's structure, and relaxing or resizing it with learned potentials"}, "values": {"mean_charges_e": {"Ta": 1.21, "Co": -0.72, "Ga": -0.41, "C": -2.09}, "mean_basin_volumes_Å3": {"Ta": 14.0, "Co": 13.7, "Ga": 14.2, "C": 10.9}}, "ground_state": {"method": "r²SCAN", "program": "our DFT code", "energy_above_hull_meV_per_atom": 0, "magnetic_order": "antiferromagnetic", "kind_of_order_is_decided_in_this_method": false}, "notes_on_the_results": {"notes": ["The remaining notes are on the crystal's structure and ground state.", "The magnetic order is undecided, since the lowest states are too close to rank with confidence. Only some starts reach its moments, and DFT often gives such a metal moments that the real one lacks, so this one's may not be real."]}, "run_times": {"this_property": ["Our DFT code, r²SCAN single point with Bader charges (28 atoms, 6×6×6 k-mesh, spin-polarised): 4.6 min on 16 vCPUs (Intel Xeon)."]}}